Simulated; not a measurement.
{"formula": "KReF8", "space_group": "P4/nmm", "property": "band gap", "method": {"name": "HSE06, without phonons or spin–orbit coupling, but for the values that name the coupling", "program": "dft", "known_error": "We have no test on such crystals, and in our tests on other compounds of early transition metals HSE06 was usually wider than the measured gap, mostly an edge of absorption, by 0.4 to 1.0 eV."}, "notes": ["The change that spin–orbit coupling makes to the gap is from HSE06 made self-consistent with it."], "structure": {"origin_choice": 2, "cell": {"a": 7.324, "c": 4.949}, "sites": [["K", "2a", 0.75, 0.25, 0], ["Re", "2c", 0.25, 0.25, 0.3951], ["F", "8i", 0.25, 0.0314, 0.598], ["F", "8j", 0.0965, 0.0965, 0.1834]], "relaxed_in": "r²SCAN", "starting_structure": "a guess, made by putting other elements into another crystal's structure, and relaxing or resizing it with learned potentials"}, "values": {"band_gap_eV": 3.64, "gap_type": "indirect", "valence_top_at": "Z", "conduction_bottom_at": "Γ", "least_direct_gap_eV": 3.68, "least_direct_gap_at": "Γ", "band_gap_with_spin_orbit_eV": 3.63, "least_direct_gap_with_spin_orbit_eV": 3.67}, "ground_state": {"method": "r²SCAN", "program": "dft", "energy_above_hull_meV_per_atom": 0, "band_gap_eV": 2.21, "band_gap_with_spin_orbit_eV": 2.2, "magnetic_order": "none"}, "run_times": {"this_property": ["HSE06 single point with band energies (20 atoms, 54 k-points, bands at 4 k-points): 27 s on 16 vCPUs (AMD EPYC).", "HSE06 single point (20 atoms, 16 k-points): 11 s on 16 vCPUs (AMD EPYC).", "HSE06+SOC single point (20 atoms, 16 k-points): 83 s on 16 vCPUs (Intel Xeon).", "Together these used 32 vCPU-minutes."]}}